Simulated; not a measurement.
{"series": "Adsorption of ethyl compounds, EtX, on fluorinated bixbyite In₂O₃(111), with 3.4 bridging F per nm²", "what_changes": "the head group X", "about": "These values are gathered from the members' own records, and the series may have further members that aren't given here. A pair of members is compared in the methods that have both. The methods disagree on it if two put it in opposite orders, each by more than any stated margin, and it's otherwise too close to tell if one is within that margin. Signs are counted likewise. A percentage is null where the mean size is within the margin. Agreement between methods doesn't show that they're right.", "quantities": [{"quantity": "adsorption energy, in eV", "methods_and_checks": ["Plane-wave PAW DFT, with one adsorbate in a periodic slab's cell. A learned potential proposed the poses, r²SCAN+rVV10 relaxed the best, and the other functionals took its lowest structure, which they relaxed again on metals and left as it was elsewhere, so another form may be lower in them. Each value is for the lowest structure found in which the adsorbate stays whole, counted from the clean slab and the free adsorbate, and is negative for binding. A member that reacted in every start, or in effect in its lowest structure, is missing. Reactions weren't searched for and no barrier was calculated, so a member with no remark on a lower product may be only metastable too. Members can also differ in their cell, as each one's coverage shows, and unlike surfaces in their slab's thickness and in how fully they're ended."], "members": [{"member": "C2H6", "note": "0.6 per nm²; no bond to the surface; its class is unchecked against measurements", "r²SCAN+rVV10": -0.45, "rev-vdW-DF2": -0.32, "RPBE-D3": -0.32, "HSE06-D3": -0.45, "ωB97M-V": -0.45}, {"member": "EtOH", "note": "0.6 per nm²; O bonded to the surface's In at 2.24 Å, hydrogen-bonded; its class is unchecked against measurements", "r²SCAN+rVV10": -1.43, "rev-vdW-DF2": -1.23, "RPBE-D3": -1.09, "HSE06-D3": -1.39, "ωB97M-V": -1.4}, {"member": "EtSH", "note": "0.6 per nm²; S bonded to the surface's In at 2.69 Å, hydrogen-bonded; its class is unchecked against measurements", "r²SCAN+rVV10": -1.18, "rev-vdW-DF2": -1.04, "RPBE-D3": -0.98, "HSE06-D3": -1.25, "ωB97M-V": -1.11}], "agreement": {"margin": 0.05, "all methods": {"on_each_member's_sign": {"agree": 3, "disagree": 0}, "on_each_pair's_order": {"agree": 3, "disagree": 0}}, "rev-vdW-DF2 against r²SCAN+rVV10": {"on_each_member's_sign": {"agree": 3, "disagree": 0}, "on_each_pair's_order": {"agree": 3, "disagree": 0}, "mean_difference": 0.157, "mean_absolute_difference_as_percent_of_the_mean_size": 15.4, "mean_absolute_difference_in_changes_between_members_as_percent_of_their_mean_size": 7.1}, "RPBE-D3 against r²SCAN+rVV10": {"on_each_member's_sign": {"agree": 3, "disagree": 0}, "on_each_pair's_order": {"agree": 3, "disagree": 0}, "mean_difference": 0.223, "mean_absolute_difference_as_percent_of_the_mean_size": 21.9, "mean_absolute_difference_in_changes_between_members_as_percent_of_their_mean_size": 21.4}, "HSE06-D3 against r²SCAN+rVV10": {"on_each_member's_sign": {"agree": 3, "disagree": 0}, "on_each_pair's_order": {"agree": 3, "disagree": 0}, "mean_difference": -0.01, "mean_absolute_difference_as_percent_of_the_mean_size": 3.6, "mean_absolute_difference_in_changes_between_members_as_percent_of_their_mean_size": 11.2}, "ωB97M-V against r²SCAN+rVV10": {"on_each_member's_sign": {"agree": 3, "disagree": 0}, "on_each_pair's_order": {"agree": 3, "disagree": 0}, "mean_difference": 0.0333, "mean_absolute_difference_as_percent_of_the_mean_size": 3.3, "mean_absolute_difference_in_changes_between_members_as_percent_of_their_mean_size": 7.1}}}]}